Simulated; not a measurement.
{"reaction": "SiH3N(CH3)2 + H2O2 → SiH3OOH + HN(CH3)2", "what": "Protolysis in the gas: the OOH of H2O2 takes the place of N(CH3)2 on Si, and that leaves with its H.", "about": "One reaction of two uncharged molecules in the gas. The first is a precursor for atomic layer or chemical vapour deposition, a fragment of one or the product of its earlier exchanges, and the other a co-reactant, etchant, by-product or radical that it may meet. Such reactions run where doses overlap, and are only analogues of those on a surface. The reaction was listed by rule, so the same pair may react faster in another way, and its molecules may never have been made. Each is taken as a monomer, though some, such as BH3 and many of Al's, dimerise. Formulas show which atoms are joined, and no multiple bonds.", "method": {"program": "PySCF 2.15.1, in Gaussian basis sets with density fitting. Elements beyond Kr have scalar-relativistic core potentials, and lighter ones no relativity.", "search": "The learned potential OrbMol-v2 searched each molecule's shapes, conformers and spins. It sought the path from random guesses with the bonds half made, and by drawing the free molecules together, and followed each saddle down on both sides. Isomers of one complex are taken to interconvert freely.", "structures": "The lowest few forms of each molecule and the lowest path's saddles were relaxed in ωB97X-D3(BJ), in def2-TZVP with def2-SVP on C and H. So were that path's intermediates, and the reactants' complex and the deepest one where the potential binds them by over 34 kJ/mol, in one whole spin. That functional also gave the harmonic vibrations (by finite differences), the dipoles, the Mayer bond orders and the Hirshfeld charges, whose free atoms are spherical, spin-restricted Hartree–Fock ones.", "energies": "Single points on those structures in def2-TZVPD, with no counterpoise correction. ωB97M-V is the main method, and each molecule has the spin that is lowest in it. Open shells are unrestricted, and so is a singlet saddle, pair's complex or molecule with a partly filled d shell, where ωB97X-D3(BJ) finds that lower. Those states were tested for stability only in that functional, from which the others start. The d⁰ molecules of Cr, Ru and Os were tested too, unless a doubt says otherwise, but are taken as open shells only where all four functionals prefer that by 8 kJ/mol or more, since exact exchange favours it. Other singlet molecules are restricted and untested. r²SCAN has no exact exchange, and usually puts barriers too low. Spin–orbit coupling is left out, but for the levels of free O, OH and halogen atoms, which are from separate first-order PBE0 runs in our DFT code.", "CCSD(T)": "On restricted Hartree–Fock orbitals with a frozen core, in def2-TZVPP, plus MP2's change on going to def2-QZVPP. It isn't extrapolated to a complete basis. Transition metals' outer s and p shells, and the d shells of Ga to Br and In to I, are correlated in these valence bases with no counterpoise correction, which overbinds their saddles and complexes (by up to 26 kJ/mol, or 39%, in a few tests in MP2).", "thermal_terms": "Ideal gases at 1 bar, of rigid rotors with unscaled harmonic vibrations, each in one conformer. The entropy of modes under about 100 cm⁻¹ is damped by Grimme's formula. All the methods share these terms.", "rates": "Transition-state theory from the free reactants over each saddle, with Eckart's tunnelling. That is in series with their meeting, as hard spheres 5 Å across, and with the products' parting, by detailed balance with such a meeting (or for a single product, with its falling apart at kT/h). They're forward rates, in the limit of high pressure, with any complex in a steady state. An error of 10 kJ/mol changes one eightfold at 300 °C. The shared entropies' error can be tenfold too, and isn't in the spread."}, "known_errors": ["Against measurements on small molecules, ωB97M-V missed three of our five marks. Its reaction enthalpies are off by 7 kJ/mol on average (8%) in 27 cases with no transition metal, which passed, and by 20 (24%) in 14 with one, which missed. Its 16 rates of abstraction are off threefold on average, which passed. Its 12 other rates are off twentyfold, and their changes between like cases by 106%, which missed. The worst are its only two of transition metals: Ti(NMe2)4 with NH3 is ten million times too slow, for no known reason, and Fe(CO)4 with H2, which changes spin, 20,000 times too fast. Its 20 activation energies are off by 7 kJ/mol (42%), which missed. In that order CCSD(T), which lacks that Ti case, is off by 6%, 16%, elevenfold, eightfold and 21%. Four more cases have no calculated rate. Nearly all the rates are of silanes and germanes, and none is of Mo, W, Ru, Rh or Ir, nor of an exchange between centres, a silylation, an addition to an oxo or a transfer of O.", "In 47 random cases with a rate, most of them small, a separate search from other random starts gave one over ten times higher in 1 (2%), by 300,000 times, and over ten times lower in 2.", "DFT refines only the potential's lowest saddle for a stage, unless that fails. "], "molecules": {"SiH3N(CH3)2": {"spin": "singlet", "reacting_bonds": ["Si–N 1.72 Å, order 1.11"], "charges_e": ["Si +0.34"], "dipole_D": 1.06, "symmetry_number": 1}, "H2O2": {"spin": "singlet", "reacting_bonds": ["H–O 0.97 Å, order 0.98"], "dipole_D": 1.85, "symmetry_number": 2}, "SiH3OOH": {"spin": "singlet", "reacting_bonds": ["Si–O 1.68 Å, order 1.01; summed over that group's 2 donor atoms, 1.11"], "charges_e": ["Si +0.38"], "dipole_D": 1.45, "symmetry_number": 1}, "HN(CH3)2": {"spin": "singlet", "reacting_bonds": ["H–N 1.01 Å, order 0.98"], "dipole_D": 1.07, "symmetry_number": 1}}, "reaction_enthalpy_at_298_K_kJ_mol": {"ωB97M-V": -31.0, "PW6B95-D3(BJ)": -31.2, "PBE0-D3(BJ)": -26.6, "r²SCAN-D4": -34.4, "CCSD(T)": -32.0, "range": "7.8 kJ/mol, 25% of their mean size", "signs": "agree"}, "of_which_zero_point_kJ_mol": 2.8, "reaction_entropy_at_298_K_J_mol_K": 4.0, "ωB97M-V_reaction_free_energy_at_1_bar_kJ_mol": {"100 °C": -32.7, "200 °C": -33.2, "300 °C": -33.8, "400 °C": -34.4}, "paths": [{"whole_spin": "singlet", "tries": 264, "path": "The lowest found. A lower one may exist.", "stages": [{"saddle_between": "the reactants' complex and the products' complex, by descents on the potential, whose saddle is like this one", "imaginary_mode_cm-1": "980i", "enthalpy_over_the_free_reactants_at_298_K_kJ_mol": {"ωB97M-V": 40.5, "PW6B95-D3(BJ)": 44.4, "PBE0-D3(BJ)": 36.0, "r²SCAN-D4": 27.6, "CCSD(T)": 44.1, "range": "16.8 kJ/mol, 44% of their mean size", "signs": "agree"}, "of_which_zero_point_kJ_mol": -1.0, "entropy_at_298_K_J_mol_K": -165.9, "parting": ["Si–N 1.85 Å, order 0.81", "H–O 1.32 Å, order 0.40"], "forming": ["Si–O 2.25 Å, order 0.37", "H–N 1.20 Å, order 0.58"], "charge_on_the_first_reactants_atoms_e": 0.17, "structure_Å": "C 0.00 0.00 0.00; H 0.22 0.50 0.96; H -0.77 -0.76 0.16; H 0.91 -0.49 -0.37; N -0.48 0.98 -0.99; C 0.54 1.96 -1.36; H 1.44 1.45 -1.74; H 0.14 2.62 -2.15; H 0.82 2.58 -0.50; Si -2.12 1.71 -0.54; H -1.65 2.58 0.60; H -3.07 0.78 0.09; H -2.54 2.69 -1.57; O -2.34 0.31 -2.29; H -1.10 0.47 -1.88; O -2.60 -1.01 -1.79; H -3.35 -1.27 -2.34"}], "lowest_complexes_found": [{"what": "the products' complex", "enthalpy_over_the_free_reactants_at_298_K_kJ_mol": {"ωB97M-V": -72.5, "PW6B95-D3(BJ)": -71.0, "PBE0-D3(BJ)": -71.5, "r²SCAN-D4": -80.4, "range": "9.4 kJ/mol, 13% of their mean size", "signs": "agree"}, "entropy_at_298_K_J_mol_K": -145.9, "parting": ["Si–N 4.12 Å, order 0.00", "H–O 3.84 Å, order 0.00"], "forming": ["Si–O 1.67 Å, order 1.04; summed over that group's 2 donor atoms, 1.18", "H–N 1.01 Å, order 0.97"], "other_bonds_between_the_two": ["N–H 1.75 Å, order 0.12"], "charge_on_the_first_reactants_atoms_e": 0.14}]}], "rates": {"°C": [100, 200, 300, 400], "log10_rate_constant_cm3_per_molecule_and_s": {"ωB97M-V": [-20.5, -19.2, -18.4, -17.7], "PW6B95-D3(BJ)": [-21.0, -19.7, -18.7, -18.0], "PBE0-D3(BJ)": [-19.9, -18.7, -18.0, -17.4], "r²SCAN-D4": [-18.7, -17.8, -17.2, -16.7], "CCSD(T)": [-21.0, -19.6, -18.7, -18.0], "range": [2.3, 1.9, 1.5, 1.3]}, "ωB97M-V_log10_chance_per_collision": [-11.2, -10.0, -9.1, -8.5], "ωB97M-V_limited_at_300_°C_by": "a saddle", "ωB97M-V_tunnelling_factor_at_the_highest_saddle": [1.9, 1.5, 1.3, 1.2]}, "run_times": ["search over shapes, conformers and spins, with the learned potential OrbMol-v2, 4 runs (4 to 13 atoms): 14 to 25 s each on 4 vCPUs (AMD EPYC).", "ωB97X-D3(BJ) relaxations and vibrations, and single points in four functionals, in PySCF, 4 runs (4 to 13 atoms): 23 to 245 s each on 4 vCPUs (AMD EPYC, Intel Xeon).", "search for a reaction's path, with the learned potential OrbMol-v2, 2 runs (17 atoms): 554 to 1,073 s each on 16 vCPUs (AMD EPYC).", "ωB97X-D3(BJ) saddle search and vibrations, and single points in four functionals, in PySCF (17 atoms): 604 s on 8 vCPUs (AMD EPYC).", "ωB97X-D3(BJ) relaxation of a complex, its vibrations, and single points in four functionals, in PySCF (17 atoms): 517 s on 8 vCPUs (AMD EPYC).", "CCSD(T) in a triple-zeta basis, and MP2 in that and a quadruple-zeta one, in PySCF (17 atoms): 970 s on 16 vCPUs (AMD EPYC).", "CCSD(T) in a triple-zeta basis, and MP2 in that and a quadruple-zeta one, in PySCF (13 atoms): 349 s on 8 vCPUs (AMD EPYC).", "CCSD(T) in a triple-zeta basis, and MP2 in that and a quadruple-zeta one, in PySCF, 3 runs (4 to 10 atoms): 10 to 108 s each on 4 vCPUs (AMD EPYC, Intel Xeon)."]}